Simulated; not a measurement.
{"material": "R3m BaTiO₃(11-20) on Pnma ScAlO₃(100)", "family": "junctions of semiconductors and insulators", "design": {"substrate": "ScAlO3", "film": "BaTiO3 R3m", "fit": 1}, "method": "One abrupt interface between two stoichiometric slabs in vacuum, at 0 K, with the film strained to the substrate. Indices are on the axes of each space group's standard setting. Each crystal was relaxed beforehand in r²SCAN+rVV10 in VASP. The learned potential PET-MAD ranked its faces and endings, and with D3 chose the arrangement, and but for magnetic metals and some other magnets set the film's thinning and inner displacements and each slab's far face, which DFT holds as they are. r²SCAN+rVV10 in our DFT code (PAW, 480 eV, dipole correction) relaxed up to 6 Å on each side of the interface, and the same atoms of each slab alone, for up to three pairs of endings. The values are those of the pair with the highest work of separation less the cost of its two cuts, which is the potential's less what the bare slabs gain in DFT. Band edges are those of the unstrained bulk crystals in HSE06, plus any spin–orbit shift from r²SCAN in VASP, lined up by the atoms' potentials in each slab's middle, and followed to the interface along any field there.", "check_against_measurements": {"summary": "The valence offsets were compared with published measurements on 103 pairs, whatever face was measured, and the conduction offsets on 40, many of them derived from measured gaps. They were 0.91 and 0.93 eV off (root mean square). Half of the valence offsets were within 0.38 eV, but 19 missed by over 1 eV, and the worst by 3.9 eV. Sorted afterwards, those with a face that is said to be made neutral by a partly filled plane, or with a warning of a field, did no better than predicting no change, and those with a gap of over 6 eV were about 1.2 eV off. The work and the dipole are unchecked. About a fifth of the library was added after this comparison: most of its magnets, ordered alloys and semimetals, every crystal of over 24 atoms, and those with Pr, Nd or a noble gas.", "properties": {"valence offset": {"bar": "missed, with a mean error in a change of 0.92 eV, against a bar of 0.35 and 1.76 for predicting no change", "least_change_taken_as_resolved": "0.95 eV"}, "conduction offset": {"bar": "missed, with a mean error in a change of 0.70 eV, against a bar of 0.35 and 1.42 for predicting no change", "least_change_taken_as_resolved": "0.95 eV"}}}, "warnings": ["Nothing tests how far the two crystals would react in time, or whether this interface could be grown. Other faces, endings or oxygen contents can give very different values."], "caution": "Some of these results are doubtful; see the notes after them.", "substrate": {"formula": "ScAlO3", "space_group": "Pnma", "lattice_lengths_A": [5.224, 7.183, 4.926], "face": "(100)", "cells_in_the_ending": 1, "outer_planes_before_relaxing": "O₂, ScO at 0.7 Å, Al₂O at 1.1 Å, Sc at 1.4 Å", "on_the_relaxed_bare_face": "each element's outermost atom lies at a depth of 0.0 Å for O, 0.6 Å for Sc and 0.9 Å for Al", "hse06_gap_eV": 6.54, "r2scan_rvv10_gap_without_spin_orbit_coupling_eV": 5.15, "spin_orbit_coupling_included": false, "bare_ionisation_energy_eV": 7.93, "bare_electron_affinity_eV": 1.39}, "film": {"formula": "BaTiO3", "space_group": "R3m", "lattice_lengths_A": [5.654, 5.654, 6.944], "face": "(11-20)", "cells_in_the_ending": 1, "outer_planes_before_relaxing": "O, BaTiO at 1.4 Å, O₂ at 2.8 Å (the cut goes through a plane of O₂, and leaves it partly filled, with O)", "on_the_relaxed_bare_face": "each element's outermost atom lies at a depth of 0.0 Å for O, 1.0 Å for Ba and 1.2 Å for Ti", "note": "The lattice lengths are the unstrained crystal's, and the bare levels the strained film's.", "hse06_gap_eV": 3.67, "r2scan_rvv10_gap_without_spin_orbit_coupling_eV": 2.6, "spin_orbit_coupling_included": true, "bare_ionisation_energy_eV": 7.0, "bare_electron_affinity_eV": 3.33}, "fit": "3 cells of BaTiO₃(11-20) on 2 of ScAlO₃(100), with [0001] along [010], in 70.8 Å² and 245 atoms; the film is strained by +3.4% and +0.6% in the plane and −0.4% along its normal", "values": {"valence_offset_eV": 0.75, "conduction_offset_eV": -2.11, "work_of_separation_J_per_m2": 1.81, "shortest_distance_across_A": 1.8, "interface_dipole_eV": -0.17, "alignment": "straddling (type I), with the lower conduction edge in BaTiO₃ and the higher valence edge in BaTiO₃"}, "standard_errors": {}, "definitions": {"valence_offset_eV": "The film's valence edge less the substrate's.", "conduction_offset_eV": "The film's conduction edge less the substrate's.", "work_of_separation_J_per_m2": "The energy to part the interface into two relaxed slabs, with the film still strained.", "shortest_distance_across_A": "The shortest distance between an atom of the substrate and one of the film.", "interface_dipole_eV": "How far joining raises the film's levels against the substrate's, from where a common vacuum level puts them."}, "search": ["the learned potential PET-MAD, with D3's dispersion, relaxed 32 placings, and has a work of separation of 1.93 J/m² for this one", "ScAlO₃ ends, before relaxing and in one cell of its face, in O₂, ScO at 0.7 Å, Al₂O at 1.1 Å, Sc at 1.4 Å", "BaTiO₃ ends, before relaxing and in one cell of its face, in O, BaTiO at 1.4 Å, O₂ at 2.8 Å (the cut goes through a plane of O₂, and leaves it partly filled, with O)"], "other_endings": [], "bonding": "shortest distance across 1.80 Å (O–Al, the film's atom first); contacts within 1.17 times their covalent radii and 0.7 Å of both atoms' shortest: O–Al 2.8 per nm² at 1.80–1.83 Å, Ti–O 5.7 per nm² at 1.97–2.39 Å, O–Sc 4.2 per nm² at 1.99–2.29 Å, Ba–O 4.2 per nm² at 2.56–2.79 Å, Ba–Al 1.4 per nm² at 3.37 Å", "structure": {"cell_A": [[0.0, 7.183, 0.0], [-9.851, 0.0, 0.0], [0.0, 0.0, 51.2]], "symbols": "O O Sc O Al Al O Sc O O O O Sc O Al Al O Sc O O O O Sc O Al Al O Sc O O O O Sc O Al Al O Sc O O O O Sc O Al Al O Sc O O O O Sc O Al Al O Sc O O O O Sc O Al Al O Sc O O O O Sc O Al Al O Sc O O O O Sc O Al Al O Sc O O O O Sc O Al Al O Sc O O O O Sc O Al Al O Sc O O O O Sc O Al Al O Sc O O O O Sc O Al Al O Sc O O O O Sc O Al Al O Sc O O O Ba Ti O O O Ba Ti O O O Ba Ti O O O Ba Ti O O O Ba Ti O O O Ba Ti O O O Ba Ti O O O Ba Ti O O O Ba Ti O O O Ba Ti O O O Ba Ti O O O Ba Ti O O O Ba Ti O O O Ba Ti O O O Ba Ti O O O Ba Ti O O O Ba Ti O O O Ba Ti O O O Ba Ti O O O Ba Ti O O O Ba Ti O O", "substrate_atoms": 140, "positions_from_the_learned_potential_A": [[-1.66, 3.43, 6.79], [-1.66, 0.16, 6.79], [-2.31, 5.39, 7.39], [-4.39, 1.8, 7.32], [-5.03, 0.12, 7.74], [-5.03, 3.47, 7.74], [-0.35, 5.39, 7.71], [-2.44, 1.8, 7.79], [-3.45, 4.02, 8.62], [-3.45, 6.75, 8.62], [-0.92, 3.17, 9.3], [-0.92, 0.42, 9.31], [-4.77, 5.39, 9.87], [-3.07, 1.8, 9.97], [-2.48, 0.03, 10.23], [-2.48, 3.56, 10.23], [-1.88, 5.39, 10.4], [-0.1, 1.8, 10.63], [-3.97, 4.04, 11.27], [-3.97, 6.74, 11.27], [-1.52, 3.16, 11.83], [-1.52, 0.43, 11.83], [-2.57, 5.39, 12.49], [-4.34, 1.8, 12.63], [-4.93, 0.0, 12.85], [-4.93, 3.59, 12.85], [-0.59, 5.39, 13.08], [-2.36, 1.8, 13.22], [-3.4, 4.03, 13.87], [-3.4, 6.75, 13.87], [-0.94, 3.16, 14.45], [-0.94, 0.43, 14.45], [-4.82, 5.39, 15.1], [-3.05, 1.8, 15.24], [-2.46, 0.0, 15.46], [-2.46, 3.59, 15.46], [-1.88, 5.39, 15.69], [-0.1, 1.8, 15.83], [-3.98, 4.03, 16.48], [-3.98, 6.75, 16.48], [-1.52, 3.16, 17.06], [-1.52, 0.43, 17.06], [-2.57, 5.39, 17.71], [-4.34, 1.8, 17.85], [-4.93, 0.0, 18.08], [-4.93, 3.59, 18.08], [-0.59, 5.39, 18.3], [-2.36, 1.8, 18.44], [-3.4, 4.03, 19.09], [-3.4, 6.75, 19.09], [-0.94, 3.15, 19.66], [-0.95, 0.42, 19.68], [-4.81, 5.4, 20.33], [-3.04, 1.79, 20.49], [-2.48, 7.15, 20.69], [-2.46, 3.61, 20.68], [-1.88, 5.38, 20.93], [-0.11, 1.77, 21.02], [-4.01, 4.03, 21.67], [-4.01, 6.77, 21.71], [-1.43, 3.06, 22.22], [-1.5, 0.4, 22.3], [-2.65, 5.44, 23.01], [-4.48, 1.79, 23.05], [-5.02, 0.04, 23.47], [-4.86, 3.68, 23.35], [-0.68, 5.32, 23.53], [-2.54, 1.78, 23.47], [-3.17, 3.82, 24.09], [-3.38, 6.86, 24.34], [-6.59, 3.43, 6.79], [-6.59, 0.16, 6.79], [-7.24, 5.39, 7.39], [-9.31, 1.8, 7.32], [-0.1, 0.12, 7.74], [-0.1, 3.47, 7.74], [-5.28, 5.39, 7.71], [-7.37, 1.8, 7.79], [-8.37, 4.02, 8.62], [-8.37, 6.75, 8.62], [-5.85, 3.17, 9.3], [-5.85, 0.42, 9.31], [-9.7, 5.39, 9.87], [-8.0, 1.8, 9.97], [-7.4, 0.03, 10.23], [-7.4, 3.56, 10.23], [-6.81, 5.39, 10.4], [-5.03, 1.8, 10.63], [-8.89, 4.04, 11.27], [-8.89, 6.74, 11.27], [-6.45, 3.16, 11.83], [-6.45, 0.43, 11.83], [-7.49, 5.39, 12.49], [-9.27, 1.8, 12.63], [0.0, 0.0, 12.85], [0.0, 3.59, 12.85], [-5.51, 5.39, 13.08], [-7.28, 1.8, 13.22], [-8.33, 4.03, 13.87], [-8.33, 6.75, 13.87], [-5.87, 3.16, 14.45], [-5.87, 0.43, 14.45], [-9.75, 5.39, 15.1], [-7.97, 1.8, 15.24], [-7.39, 0.0, 15.46], [-7.39, 3.59, 15.46], [-6.8, 5.39, 15.69], [-5.03, 1.8, 15.83], [-8.91, 4.03, 16.48], [-8.91, 6.75, 16.48], [-6.45, 3.16, 17.06], [-6.45, 0.43, 17.06], [-7.49, 5.39, 17.71], [-9.27, 1.8, 17.85], [0.0, 0.0, 18.08], [0.0, 3.59, 18.08], [-5.51, 5.39, 18.3], [-7.28, 1.8, 18.44], [-8.33, 4.03, 19.09], [-8.33, 6.75, 19.09], [-5.87, 3.14, 19.68], [-5.87, 0.44, 19.68], [-9.76, 5.38, 20.28], [-7.98, 1.8, 20.48], [-7.38, 0.01, 20.69], [-7.37, 3.6, 20.67], [-6.79, 5.41, 20.91], [-5.02, 1.78, 21.05], [-8.88, 4.05, 21.65], [-8.91, 6.72, 21.67], [-6.49, 3.28, 22.34], [-6.54, 0.44, 22.34], [-7.41, 5.38, 22.91], [-9.28, 1.76, 23.19], [-9.84, 7.08, 23.16], [-9.82, 3.64, 23.11], [-5.53, 5.45, 23.58], [-7.21, 1.96, 23.73], [-8.54, 3.96, 24.37], [-6.14, 0.7, 24.92], [-8.3, 5.7, 44.41], [-9.16, 0.91, 43.37], [-9.08, 4.76, 43.18], [-0.98, 5.55, 43.25], [-8.37, 5.62, 41.76], [-0.19, 3.13, 41.94], [-0.98, 5.74, 40.43], [-0.97, 2.27, 40.49], [-9.12, 0.83, 40.48], [-0.15, 3.22, 39.07], [-8.36, 5.62, 39.04], [-9.17, 0.96, 37.65], [-9.18, 4.65, 37.65], [-0.9, 5.61, 37.65], [-8.36, 5.61, 36.26], [-0.15, 3.22, 36.22], [-0.96, 5.74, 34.83], [-0.97, 2.25, 34.83], [-9.11, 0.82, 34.83], [-0.15, 3.22, 33.44], [-8.36, 5.62, 33.41], [-9.17, 0.96, 32.02], [-9.18, 4.65, 32.02], [-0.9, 5.61, 32.02], [-8.37, 5.59, 30.58], [-0.13, 3.21, 30.64], [-0.94, 5.76, 29.1], [-1.01, 2.27, 29.24], [-9.05, 0.77, 29.19], [-0.27, 3.2, 27.9], [-8.43, 5.63, 27.04], [-9.17, 1.15, 26.55], [-9.32, 5.3, 25.55], [-1.14, 5.83, 26.14], [-8.59, 6.64, 24.42], [-1.74, 0.91, 44.41], [-2.59, 3.31, 43.37], [-2.51, 7.15, 43.18], [-4.26, 0.76, 43.25], [-1.8, 0.83, 41.76], [-3.47, 5.53, 41.94], [-4.26, 0.95, 40.43], [-4.25, 4.66, 40.49], [-2.55, 3.23, 40.48], [-3.43, 5.61, 39.07], [-1.79, 0.83, 39.04], [-2.6, 3.35, 37.65], [-2.61, 7.04, 37.65], [-4.19, 0.82, 37.65], [-1.79, 0.83, 36.26], [-3.44, 5.62, 36.22], [-4.25, 0.96, 34.83], [-4.26, 4.65, 34.83], [-2.55, 3.22, 34.83], [-3.43, 5.61, 33.44], [-1.79, 0.83, 33.41], [-2.6, 3.35, 32.02], [-2.61, 7.04, 32.02], [-4.19, 0.82, 32.02], [-1.78, 0.79, 30.65], [-3.46, 5.62, 30.59], [-4.19, 0.96, 29.21], [-4.28, 4.65, 29.2], [-2.6, 3.24, 29.29], [-3.52, 5.64, 27.83], [-1.73, 0.85, 27.82], [-2.59, 3.52, 26.55], [-2.51, 0.17, 26.23], [-4.06, 1.03, 26.54], [-1.58, 1.41, 25.18], [-5.02, 3.3, 44.41], [-5.87, 5.7, 43.37], [-5.8, 2.36, 43.18], [-7.55, 3.15, 43.25], [-5.08, 3.23, 41.76], [-6.76, 0.74, 41.94], [-7.54, 3.34, 40.43], [-7.54, 7.05, 40.49], [-5.83, 5.62, 40.48], [-6.72, 0.83, 39.07], [-5.08, 3.22, 39.04], [-5.89, 5.74, 37.65], [-5.9, 2.25, 37.65], [-7.47, 3.22, 37.65], [-5.07, 3.22, 36.26], [-6.72, 0.83, 36.22], [-7.53, 3.35, 34.83], [-7.54, 7.04, 34.83], [-5.83, 5.61, 34.83], [-6.72, 0.83, 33.44], [-5.08, 3.22, 33.41], [-5.89, 5.74, 32.02], [-5.9, 2.25, 32.02], [-7.47, 3.22, 32.02], [-5.1, 3.2, 30.64], [-6.68, 0.84, 30.62], [-7.56, 3.38, 29.14], [-7.41, 7.06, 29.28], [-5.94, 5.57, 29.23], [-6.58, 0.65, 27.85], [-5.02, 3.28, 27.76], [-5.83, 5.64, 26.34], [-5.82, 2.12, 26.4], [-7.43, 2.8, 26.62], [-5.67, 3.21, 24.9]], "relaxed_positions_A": [[-1.66, 3.43, 6.79], [-1.66, 0.16, 6.79], [-2.31, 5.39, 7.39], [-4.39, 1.8, 7.32], [-5.03, 0.12, 7.74], [-5.03, 3.47, 7.74], [-0.35, 5.39, 7.71], [-2.44, 1.8, 7.79], [-3.45, 4.02, 8.62], [-3.45, 6.75, 8.62], [-0.92, 3.17, 9.3], [-0.92, 0.42, 9.31], [-4.77, 5.39, 9.87], [-3.07, 1.8, 9.97], [-2.48, 0.03, 10.23], [-2.48, 3.56, 10.23], [-1.88, 5.39, 10.4], [-0.1, 1.8, 10.63], [-3.97, 4.04, 11.27], [-3.97, 6.74, 11.27], [-1.52, 3.16, 11.83], [-1.52, 0.43, 11.83], [-2.57, 5.39, 12.49], [-4.34, 1.8, 12.63], [-4.93, 0.0, 12.85], [-4.93, 3.59, 12.85], [-0.59, 5.39, 13.08], [-2.36, 1.8, 13.22], [-3.4, 4.03, 13.87], [-3.4, 6.75, 13.87], [-0.94, 3.16, 14.45], [-0.94, 0.43, 14.45], [-4.82, 5.39, 15.1], [-3.05, 1.8, 15.24], [-2.46, 0.0, 15.46], [-2.46, 3.59, 15.46], [-1.88, 5.39, 15.69], [-0.1, 1.8, 15.83], [-3.98, 4.03, 16.48], [-3.98, 6.75, 16.48], [-1.52, 3.16, 17.06], [-1.52, 0.43, 17.06], [-2.57, 5.39, 17.71], [-4.34, 1.8, 17.85], [-4.93, 0.0, 18.08], [-4.93, 3.59, 18.08], [-0.59, 5.39, 18.3], [-2.36, 1.8, 18.44], [-3.4, 4.03, 19.09], [-3.4, 6.75, 19.09], [-0.94, 3.14, 19.66], [-0.95, 0.42, 19.68], [-4.81, 5.4, 20.34], [-3.05, 1.79, 20.49], [-2.48, 7.16, 20.69], [-2.46, 3.6, 20.69], [-1.87, 5.38, 20.93], [-0.11, 1.76, 21.04], [-4.01, 4.03, 21.67], [-4.01, 6.77, 21.7], [-1.43, 3.05, 22.21], [-1.5, 0.4, 22.3], [-2.66, 5.45, 23.02], [-4.48, 1.79, 23.06], [-5.03, 0.05, 23.49], [-4.86, 3.67, 23.36], [-0.68, 5.32, 23.52], [-2.53, 1.78, 23.5], [-3.17, 3.82, 24.09], [-3.39, 6.87, 24.34], [-6.59, 3.43, 6.79], [-6.59, 0.16, 6.79], [-7.24, 5.39, 7.39], [-9.31, 1.8, 7.32], [-0.1, 0.12, 7.74], [-0.1, 3.47, 7.74], [-5.28, 5.39, 7.71], [-7.37, 1.8, 7.79], [-8.37, 4.02, 8.62], [-8.37, 6.75, 8.62], [-5.85, 3.17, 9.3], [-5.85, 0.42, 9.31], [-9.7, 5.39, 9.87], [-8.0, 1.8, 9.97], [-7.4, 0.03, 10.23], [-7.4, 3.56, 10.23], [-6.81, 5.39, 10.4], [-5.03, 1.8, 10.63], [-8.89, 4.04, 11.27], [-8.89, 6.74, 11.27], [-6.45, 3.16, 11.83], [-6.45, 0.43, 11.83], [-7.49, 5.39, 12.49], [-9.27, 1.8, 12.63], [0.0, 0.0, 12.85], [0.0, 3.59, 12.85], [-5.51, 5.39, 13.08], [-7.28, 1.8, 13.22], [-8.33, 4.03, 13.87], [-8.33, 6.75, 13.87], [-5.87, 3.16, 14.45], [-5.87, 0.43, 14.45], [-9.75, 5.39, 15.1], [-7.97, 1.8, 15.24], [-7.39, 0.0, 15.46], [-7.39, 3.59, 15.46], [-6.8, 5.39, 15.69], [-5.03, 1.8, 15.83], [-8.91, 4.03, 16.48], [-8.91, 6.75, 16.48], [-6.45, 3.16, 17.06], [-6.45, 0.43, 17.06], [-7.49, 5.39, 17.71], [-9.27, 1.8, 17.85], [0.0, 0.0, 18.08], [0.0, 3.59, 18.08], [-5.51, 5.39, 18.3], [-7.28, 1.8, 18.44], [-8.33, 4.03, 19.09], [-8.33, 6.75, 19.09], [-5.87, 3.14, 19.68], [-5.87, 0.44, 19.68], [-9.76, 5.39, 20.29], [-7.98, 1.8, 20.47], [-7.38, 0.02, 20.7], [-7.37, 3.6, 20.67], [-6.79, 5.41, 20.92], [-5.03, 1.77, 21.07], [-8.89, 4.04, 21.65], [-8.91, 6.72, 21.67], [-6.49, 3.27, 22.34], [-6.54, 0.45, 22.34], [-7.41, 5.38, 22.92], [-9.28, 1.75, 23.19], [-9.84, 7.07, 23.17], [-9.82, 3.65, 23.11], [-5.53, 5.45, 23.58], [-7.22, 1.99, 23.77], [-8.53, 3.95, 24.36], [-6.14, 0.7, 24.92], [-8.29, 5.72, 44.42], [-9.15, 0.94, 43.38], [-9.07, 4.78, 43.19], [-0.97, 5.57, 43.26], [-8.36, 5.64, 41.77], [-0.18, 3.16, 41.95], [-0.97, 5.76, 40.43], [-0.96, 2.29, 40.49], [-9.11, 0.85, 40.49], [-0.14, 3.24, 39.08], [-8.35, 5.64, 39.04], [-9.16, 0.98, 37.65], [-9.17, 4.67, 37.65], [-0.89, 5.63, 37.65], [-8.35, 5.63, 36.27], [-0.14, 3.24, 36.23], [-0.95, 5.77, 34.84], [-0.96, 2.27, 34.84], [-9.1, 0.84, 34.84], [-0.14, 3.24, 33.45], [-8.35, 5.64, 33.41], [-9.16, 0.98, 32.02], [-9.17, 4.67, 32.02], [-0.89, 5.63, 32.02], [-8.36, 5.61, 30.57], [-0.12, 3.23, 30.64], [-0.93, 5.77, 29.12], [-0.99, 2.28, 29.26], [-9.04, 0.78, 29.2], [-0.27, 3.2, 27.9], [-8.42, 5.63, 27.05], [-9.16, 1.13, 26.57], [-9.31, 5.28, 25.58], [-1.13, 5.82, 26.15], [-8.59, 6.63, 24.43], [-1.72, 0.93, 44.42], [-2.58, 3.33, 43.38], [-2.5, 7.17, 43.19], [-4.25, 0.78, 43.26], [-1.79, 0.85, 41.77], [-3.46, 5.55, 41.95], [-4.25, 0.97, 40.43], [-4.24, 4.68, 40.49], [-2.54, 3.25, 40.49], [-3.42, 5.63, 39.08], [-1.78, 0.85, 39.04], [-2.59, 3.37, 37.65], [-2.6, 7.06, 37.65], [-4.18, 0.84, 37.65], [-1.78, 0.85, 36.27], [-3.42, 5.64, 36.23], [-4.24, 0.98, 34.84], [-4.24, 4.67, 34.84], [-2.54, 3.24, 34.84], [-3.42, 5.63, 33.45], [-1.78, 0.85, 33.41], [-2.59, 3.37, 32.02], [-2.6, 7.06, 32.02], [-4.18, 0.84, 32.02], [-1.76, 0.81, 30.65], [-3.45, 5.64, 30.58], [-4.18, 0.97, 29.22], [-4.27, 4.66, 29.21], [-2.59, 3.25, 29.29], [-3.51, 5.65, 27.82], [-1.73, 0.85, 27.83], [-2.59, 3.52, 26.57], [-2.52, 0.16, 26.26], [-4.05, 1.03, 26.56], [-1.57, 1.4, 25.2], [-5.01, 3.32, 44.42], [-5.86, 5.72, 43.38], [-5.79, 2.38, 43.19], [-7.54, 3.18, 43.26], [-5.07, 3.25, 41.77], [-6.75, 0.76, 41.95], [-7.53, 3.36, 40.43], [-7.53, 7.07, 40.49], [-5.82, 5.64, 40.49], [-6.71, 0.85, 39.08], [-5.07, 3.24, 39.04], [-5.88, 5.77, 37.65], [-5.89, 2.27, 37.65], [-7.46, 3.24, 37.65], [-5.06, 3.24, 36.27], [-6.71, 0.85, 36.23], [-7.52, 3.37, 34.84], [-7.53, 7.06, 34.84], [-5.82, 5.63, 34.84], [-6.71, 0.85, 33.45], [-5.07, 3.24, 33.41], [-5.88, 5.77, 32.02], [-5.89, 2.27, 32.02], [-7.46, 3.24, 32.02], [-5.09, 3.23, 30.64], [-6.67, 0.86, 30.63], [-7.56, 3.39, 29.14], [-7.41, 7.07, 29.29], [-5.93, 5.58, 29.23], [-6.58, 0.66, 27.85], [-5.02, 3.29, 27.76], [-5.82, 5.64, 26.35], [-5.82, 2.13, 26.42], [-7.44, 2.81, 26.6], [-5.67, 3.22, 24.9]], "largest_force_eV_per_A": 0.041}, "notes_on_the_results": {"warnings": ["In the slab of BaTiO₃, the elements' potentials have shifted from the bulk's by amounts that differ by 0.38 eV, and their mean places its edges.", "BaTiO₃'s bare levels, and so the dipole, are those of its partly filled plane, and may be far from a real surface's. So may the line-up, where the crystals hardly bond.", "The joined cell has rearranged, moving an atom of O in ScAlO₃ by 2.5 Å, and another search could end elsewhere."]}, "run_times": ["structure search with the learned potential PET-MAD and D3 (245 atoms): 949 s on 16 vCPUs (AMD EPYC).", "r²SCAN+rVV10 potentials and edges of a bulk crystal in our DFT code, 2 runs (5 to 20 atoms): 5 to 8 s each on 16 vCPUs (AMD EPYC, Intel Xeon).", "HSE06 band edges of a bulk crystal in our DFT code, 2 runs (5 to 20 atoms): 6 to 11 s each on 16 vCPUs (AMD EPYC).", "r²SCAN+rVV10 relaxation of a slab in our DFT code, 3 runs (105 to 245 atoms): 86 to 820 s each on 16 vCPUs (AMD EPYC, Intel Xeon).", "r²SCAN+rVV10 single point of a slab in our DFT code, 3 runs (105 to 245 atoms): 72 to 274 s each on 16 vCPUs (Intel Xeon)."]}